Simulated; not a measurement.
{"series": "Mg in conducting carbides, between the sites", "what_changes": "the host", "about": "These values are gathered from the members' own records, and the series may have further members that aren't given here. A pair of members is compared in the methods that have both. The methods disagree on it if two put it in opposite orders, each by more than any stated margin, and it's otherwise too close to tell if one is within that margin. Signs are counted likewise. A percentage is null where the mean size is within the margin. Agreement between methods doesn't show that they're right.", "quantities": [{"quantity": "the solution energy from the guest's element, in eV", "methods_and_checks": [{"for": ["TiC", "Ti₂AlC", "Ti₃SiC₂", "V₂AlC", "ZrC", "NbC", "Mo₂C", "hexagonal MoC", "HfC", "TaC", "Ta₂AlC", "Ta₂C", "WC", "W₂C"], "about": "Calculated in the DFT code at 0 K, at r²SCAN's structures, which began from a learned potential's search. The other methods are single points. These solution energies haven't been checked against measurements."}, {"for": ["VC"], "about": "The other methods are single points. These solution energies haven't been checked against measurements."}], "members": [{"member": "TiC", "note": "In its lowest form the guest has taken a host atom's site, and pushed that atom out.", "r²SCAN": 7.65, "PBEsol": 7.1, "RPBE": 7.02, "optB86b-vdW": 7.29}, {"member": "Ti₂AlC", "note": "In its lowest form the guest has taken a host atom's site, and pushed that atom out.", "r²SCAN": 1.9, "PBEsol": 1.96, "RPBE": 1.88, "optB86b-vdW": 1.88}, {"member": "Ti₃SiC₂", "note": "In its lowest form the guest has taken a host atom's site, and pushed that atom out. Its own record lists a doubt.", "r²SCAN": 2.44, "PBEsol": 2.59, "RPBE": 2.45, "optB86b-vdW": 2.67}, {"member": "VC"}, {"member": "V₂AlC", "note": "In its lowest form the guest has taken a host atom's site, and pushed that atom out.", "r²SCAN": 4.68, "PBEsol": 4.64, "RPBE": 4.39, "optB86b-vdW": 4.43}, {"member": "ZrC", "r²SCAN": 6.72, "PBEsol": 7.01, "RPBE": 6.88, "optB86b-vdW": 6.85}, {"member": "NbC", "note": "Its own record lists a doubt.", "r²SCAN": 8.39, "PBEsol": 8.8, "RPBE": 8.53, "optB86b-vdW": 8.49}, {"member": "Mo₂C", "r²SCAN": 5.66, "PBEsol": 5.7, "RPBE": 5.69, "optB86b-vdW": 5.47}, {"member": "hexagonal MoC", "r²SCAN": 7.93, "PBEsol": 8.14, "RPBE": 8.04, "optB86b-vdW": 7.87}, {"member": "HfC", "r²SCAN": 7.69, "PBEsol": 7.93, "RPBE": 7.71, "optB86b-vdW": 7.73}, {"member": "TaC", "r²SCAN": 9.72, "PBEsol": 9.96, "RPBE": 9.73, "optB86b-vdW": 9.64}, {"member": "Ta₂AlC", "note": "In its lowest form the guest has taken a host atom's site, and pushed that atom out.", "r²SCAN": 2.99, "PBEsol": 2.97, "RPBE": 2.94, "optB86b-vdW": 2.89}, {"member": "Ta₂C", "r²SCAN": 7.32, "PBEsol": 6.94, "RPBE": 7.03, "optB86b-vdW": 6.93}, {"member": "WC", "r²SCAN": 8.83, "PBEsol": 9.0, "RPBE": 8.91, "optB86b-vdW": 8.75}, {"member": "W₂C", "r²SCAN": 5.66, "PBEsol": 5.68, "RPBE": 5.73, "optB86b-vdW": 5.42}]}, {"quantity": "the migration barrier as an interstitial, along the easiest direction, in eV", "methods_and_checks": [{"for": ["TiC", "Ti₂AlC", "Ti₃SiC₂", "V₂AlC", "ZrC", "NbC", "Mo₂C", "hexagonal MoC", "HfC", "TaC", "Ta₂AlC", "Ta₂C", "WC", "W₂C"], "about": "Calculated in the DFT code at 0 K, at r²SCAN's structures, which began from a learned potential's search. The other methods are single points. Interstitials' barriers in compounds haven't been checked against measurements."}, {"for": ["VC"], "about": "The other methods are single points. Interstitials' barriers in compounds haven't been checked against measurements."}], "members": [{"member": "TiC", "note": "In its lowest form the guest has taken a host atom's site, and pushed that atom out.", "r²SCAN": 1.93, "PBEsol": 2.69, "RPBE": 2.38, "optB86b-vdW": 2.26}, {"member": "Ti₂AlC", "note": "In its lowest form the guest has taken a host atom's site, and pushed that atom out.", "r²SCAN": 0.23, "PBEsol": 0.19, "RPBE": 0.22, "optB86b-vdW": 0.19}, {"member": "Ti₃SiC₂", "note": "In its lowest form the guest has taken a host atom's site, and pushed that atom out. Its own record lists a doubt.", "r²SCAN": 0.22, "PBEsol": 0.16, "RPBE": 0.18, "optB86b-vdW": 0.1}, {"member": "VC"}, {"member": "V₂AlC", "note": "In its lowest form the guest has taken a host atom's site, and pushed that atom out. Its own record lists a doubt.", "r²SCAN": 0.44, "PBEsol": 0.38, "RPBE": 0.42, "optB86b-vdW": 0.38}, {"member": "ZrC", "r²SCAN": 1.54, "PBEsol": 1.47, "RPBE": 1.4, "optB86b-vdW": 1.48}, {"member": "NbC", "note": "Its own record lists a doubt.", "r²SCAN": 1.6, "PBEsol": 1.56, "RPBE": 1.47, "optB86b-vdW": 1.57}, {"member": "Mo₂C", "r²SCAN": 0.83, "PBEsol": 0.88, "RPBE": 0.77, "optB86b-vdW": 0.84}, {"member": "hexagonal MoC", "r²SCAN": 1.78, "PBEsol": 1.26, "RPBE": 1.33, "optB86b-vdW": 1.48}, {"member": "HfC", "r²SCAN": 1.62, "PBEsol": 1.56, "RPBE": 1.49, "optB86b-vdW": 1.57}, {"member": "TaC", "r²SCAN": 1.68, "PBEsol": 1.68, "RPBE": 1.59, "optB86b-vdW": 1.68}, {"member": "Ta₂AlC", "note": "In its lowest form the guest has taken a host atom's site, and pushed that atom out.", "r²SCAN": 0.5, "PBEsol": 0.43, "RPBE": 0.48, "optB86b-vdW": 0.44}, {"member": "Ta₂C", "r²SCAN": 3.2, "PBEsol": 3.21, "RPBE": 3.1, "optB86b-vdW": 3.09}, {"member": "WC", "r²SCAN": 3.2, "PBEsol": 2.57, "RPBE": 2.68, "optB86b-vdW": 2.79}, {"member": "W₂C", "r²SCAN": 1.21, "PBEsol": 1.21, "RPBE": 1.1, "optB86b-vdW": 1.2}]}]}